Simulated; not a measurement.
{"material": "amorphous Si₆₇Y₂₆Ti₇ oxide", "family": "silicate, aluminate and oxynitride glasses", "design": {"Al": 0, "Mg": 0, "Sr": 0, "La": 0, "Y": 26, "Sc": 0, "Ta": 0, "Ti": 7, "nitrogen": 0}, "nominal_atomic_percent": {"Si": 23.34, "Y": 9.06, "Ti": 2.44, "O": 65.16}, "method": "One small cell of this glass, which a learned potential quenched from the melt. r²SCAN in the DFT code relaxed the atoms without spin, in a cell whose volume the potential had set, and HSE06 was run on the result. A gap lies between a cell's highest filled and lowest empty levels at Γ, so tail and defect states count. The formation energy is from the elements' crystals and O₂ and N₂ molecules, with no correction. The quench is many orders of magnitude faster than any real melt's, and the glass has no hydrogen or pores, so a deposited film may be denser or lighter. This composition may crystallise or unmix when it is really melted.", "check_against_measurements": "None of these values has been checked against measurements.", "atoms_in_the_cell": {"O": 51, "Si": 19, "Ti": 2, "Y": 6}, "shows_crystalline_order": false, "formation_energy_ev_per_atom": -3.109, "r2scan_gap_ev": 3.796, "hse06_gap_ev": 5.121, "relaxation": {"converged": true, "steps": 10, "energy_change_ev": -0.123, "largest_force_left_ev_per_angstrom": 0.035}, "structure_from_the_learned_potential": {"cubic_cell_side_angstrom": 10.377, "positions_angstrom": {"O": [[9.855, 8.112, 4.614], [9.419, 2.815, 9.51], [0.873, 0.805, 0.013], [2.996, 6.611, 8.925], [4.212, 0.647, 2.549], [8.375, 4.163, 5.294], [1.411, 5.096, 0.279], [8.838, 7.306, 1.991], [9.21, 10.179, 1.758], [2.893, 2.618, 0.568], [4.024, 6.305, 4.619], [2.374, 8.305, 3.974], [3.22, 0.366, 9.676], [10.086, 7.052, 9.192], [9.474, 0.965, 4.667], [4.194, 4.636, 1.634], [3.67, 8.969, 6.192], [2.114, 5.958, 2.76], [0.616, 4.574, 4.877], [5.053, 0.063, 7.847], [5.154, 6.8, 7.44], [7.456, 2.668, 1.108], [8.339, 9.045, 9.662], [10.143, 3.863, 7.29], [3.644, 4.857, 6.839], [1.542, 3.224, 2.831], [6.691, 10.094, 2.961], [5.17, 0.394, 5.14], [1.589, 2.462, 8.625], [8.9, 4.782, 1.009], [9.646, 6.18, 6.403], [1.597, 7.994, 0.79], [9.864, 2.258, 1.656], [9.515, 8.641, 7.223], [1.267, 0.012, 2.38], [7.624, 7.089, 8.072], [6.081, 2.149, 3.377], [6.773, 6.585, 0.924], [5.704, 1.048, 10.264], [4.983, 8.927, 10.273], [4.883, 4.911, 9.267], [6.355, 8.79, 6.363], [1.305, 10.088, 5.685], [1.347, 2.151, 5.337], [1.43, 7.606, 6.331], [10.115, 1.272, 7.257], [7.396, 5.293, 3.162], [3.224, 3.757, 4.609], [4.122, 7.647, 2.252], [5.719, 4.37, 5.112], [7.045, 6.491, 5.529]], "Si": [[3.197, 6.953, 3.395], [2.186, 1.651, 9.881], [1.66, 3.411, 4.419], [4.852, 10.364, 9.442], [2.213, 8.785, 5.58], [4.143, 5.715, 8.104], [7.129, 5.087, 4.752], [8.887, 3.19, 0.622], [8.007, 5.93, 1.777], [0.156, 0.735, 1.455], [0.002, 2.569, 8.2], [5.461, 0.641, 3.567], [9.799, 4.667, 5.956], [6.577, 7.271, 6.867], [4.177, 4.826, 5.304], [0.287, 0.984, 5.728], [10.168, 7.661, 6.101], [5.067, 9.75, 6.386], [8.885, 8.009, 8.587]], "Ti": [[2.373, 4.343, 1.643], [1.35, 6.729, 9.89]], "Y": [[0.186, 8.369, 2.699], [5.219, 2.615, 1.309], [3.139, 9.526, 1.433], [8.167, 1.473, 3.109], [7.311, 8.906, 1.094], [4.727, 6.448, 0.432]]}}, "structure_relaxed_by_dft": {"cubic_cell_side_angstrom": 10.377, "positions_angstrom": {"O": [[9.908, 8.089, 4.6], [9.382, 2.755, 9.528], [0.856, 0.776, 0.013], [3.018, 6.597, 8.838], [4.211, 0.667, 2.552], [8.436, 4.211, 5.276], [1.425, 5.161, 0.258], [8.881, 7.226, 1.963], [9.205, 10.095, 1.766], [2.855, 2.62, 0.642], [4.028, 6.263, 4.584], [2.411, 8.317, 4.023], [3.199, 0.392, 9.678], [10.073, 7.088, 9.17], [9.475, 0.99, 4.715], [4.125, 4.708, 1.633], [3.661, 8.967, 6.274], [2.025, 6.076, 2.756], [0.705, 4.639, 4.991], [5.08, 0.082, 7.86], [5.162, 6.72, 7.331], [7.438, 2.634, 1.168], [8.31, 9.046, 9.654], [10.12, 3.88, 7.344], [3.64, 4.775, 6.8], [1.421, 3.351, 2.845], [6.66, 10.075, 2.974], [5.129, 0.383, 5.144], [1.573, 2.525, 8.695], [8.904, 4.72, 0.998], [9.642, 6.211, 6.454], [1.687, 7.961, 0.677], [9.84, 2.172, 1.67], [9.471, 8.676, 7.197], [1.247, 10.305, 2.37], [7.588, 7.115, 8.069], [6.085, 2.134, 3.407], [6.785, 6.547, 0.912], [5.631, 1.132, 10.26], [4.971, 8.975, 10.279], [4.882, 4.92, 9.253], [6.341, 8.789, 6.346], [1.304, 10.102, 5.69], [1.363, 2.182, 5.335], [1.419, 7.633, 6.39], [10.159, 1.283, 7.276], [7.395, 5.255, 3.136], [3.268, 3.743, 4.503], [4.12, 7.661, 2.25], [5.76, 4.38, 5.113], [7.112, 6.524, 5.481]], "Si": [[3.205, 6.972, 3.399], [2.16, 1.664, 9.925], [1.669, 3.457, 4.431], [4.837, 0.034, 9.451], [2.219, 8.8, 5.619], [4.156, 5.667, 8.047], [7.168, 5.097, 4.74], [8.867, 3.119, 0.644], [8.016, 5.877, 1.751], [0.134, 0.654, 1.451], [10.374, 2.572, 8.232], [5.451, 0.643, 3.579], [9.826, 4.702, 6.007], [6.583, 7.264, 6.821], [4.203, 4.793, 5.275], [0.311, 1.009, 5.741], [10.169, 7.689, 6.109], [5.062, 9.757, 6.406], [8.86, 8.026, 8.568]], "Ti": [[2.326, 4.408, 1.648], [1.371, 6.753, 9.772]], "Y": [[0.284, 8.195, 2.682], [5.18, 2.631, 1.341], [3.162, 9.539, 1.428], [8.157, 1.415, 3.139], [7.367, 8.856, 1.125], [4.731, 6.48, 0.37]]}}, "run_times": ["a learned potential's quench at 7 K/ps in LAMMPS, 4 melts to a run, 4 runs (399 atoms): 3,159 to 3,366 s each on 4 vCPUs (AMD EPYC).", "a learned potential's quench of 6 small cells in LAMMPS (83 atoms): 234 s on 4 vCPUs (AMD EPYC).", "r²SCAN relaxation, 6 runs (78 to 83 atoms): 34 to 71 s each on 16 vCPUs (AMD EPYC, Intel Xeon).", "r²SCAN single point, 6 runs (78 to 83 atoms): 8 to 26 s each on 16 vCPUs (Intel Xeon).", "HSE06 single point, 6 runs (78 to 83 atoms): 13 to 39 s each on 16 vCPUs (AMD EPYC, Intel Xeon)."]}